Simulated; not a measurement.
{"title": "Electromigration barriers: the Si antisite with a vacancy in LuSi", "crystal": {"formula": "LuSi", "structure": "CrB type", "space group": "Cmcm (63)", "r²SCAN conventional cell's edges in Å, and its angles": [4.135, 10.232, 3.748, 90.0, 90.0, 90.0]}, "method": "Plane-wave PAW DFT in our DFT code, in a periodic cell of 96 sites, at the perfect crystal's lattice at 0 K, with no spin–orbit coupling or zero-point energy. The learned potential PET-MAD proposed the starting structures, and gives none of the values. Structures and vibrations are r²SCAN's, without spin, with 0.25 eV of Gaussian smearing and k-points about 0.24 Å⁻¹ apart. Energies are single points on an interpolated mesh that is three times as fine, extrapolated from 0.15 eV of smearing to none, each with a search for lower electronic and magnetic states at 0.41 Å⁻¹. PBEsol and RPBE take those structures, scaled to their own volumes of the crystal. The smooth cutoff's middle is 360 eV in r²SCAN and 360 eV in the others. Each energy is corrected to zero pressure, by r²SCAN's stress and bulk modulus. The vibrations of form 2, form 3, form 5 and form 6 were run separately, in 41 minutes on an H100, and aren't among its listed runs.", "lab_check": "This method missed its lab check. The main method differed from the measured values of 12 energies of vacancies' formation and migration by 12% on average; 5 elements' activation energies of self-diffusion by 3% on average; 5 elements' diffusion coefficients at high temperatures by a factor of 6.9 on average (all too low); 7 tracers' activation energies in compounds by 27% on average (5 too high); and 4 tracers' diffusion coefficients in compounds by a factor of 110 on average (all too low). Those are in Al, Co, Cu, Mo, MoSi2, Ni2Si, Ni3Al, NiAl, TiAl and W, and we found no firm value for Ru, Rh or Ir. Only the compounds' tracers were outside our limits. Compounds were taken as exactly stoichiometric, though a slight excess of one element can move their energies by more than these misses.", "our_tests": "In r²SCAN, in five or six crystals of high symmetry, cells of over twice the size moved 24 single defects' formation energies by 2% on average (0.13 eV at most), and 10 vacancies' barriers by 2% (0.08 eV). One of those cells' 9 searches for an interstitial missed its lowest form, by 0.2 eV. Denser k-points moved such energies by under 1% on average, and prefactors by up to threefold. A second search, on another potential, repeated 20 of 20 defects' barriers, and VASP's single points differed on 13 by under 1% on average (0.04 eV at most). A search can still miss a lower form or route. ", "about": "As this defect travels it carries 2 Lu atoms the other way and 1 Si atom with it. A migration barrier is the highest saddle of the lowest route found on which the defect advances without end, over the lowest form that has the same atoms, which needn't lie on that route. How much it carries depends on its number too, so the activation energy adds its formation energy, with atoms taken from or given to the bulk. That is an effective energy at 300 °C, with the chemical potentials that the bulk's single defects set at the exact composition. Rates are from classical harmonic transition-state theory, with the forms in equilibrium with each other, and are poor for barriers under about 0.15 eV. All methods use r²SCAN's vibrations of all the free atoms, in which any mode under 1.0 THz counts as that, but for a saddle's unstable one. Diffusion is that of a walk on the listed hops. A hop with no prefactor of its own takes that of r²SCAN's limiting one, and a form with no vibrations of its own takes the entropy of r²SCAN's lowest. The walk's count of parallel paths can be threefold off. The temperatures stand for a working chip, an accelerated test and the hottest step in making its wiring, at zero pressure. The current's force isn't calculated here. Lengths are in Å, volumes in Å³, charges in e and moments in μB. Bader charges are rough, and are left out where the program found their basins unstable. In r²SCAN the Si antisite with a vacancy rests at 0 K as 2 × Lu vacancy and Si interstitial, which is 0.05 eV lower, and its barrier counts from there.", "search": {"about": "The potential tried hops of near atoms of either element into an empty site, and of two in a chain where one alone fell back. The defect had to stay within about 5 Å across, with at most three further misplaced atoms or empty sites. It sought no saddle over 7 eV. r²SCAN screened the likely hops by single points, and refined the lowest routes by climbing-image elastic bands.", "on the potential": {"forms": 139, "elastic bands": 692}, "in r²SCAN": {"single points": 37, "relaxations": 25, "elastic bands": 27}}, "effective formation energy of its lowest form, eV": {"r²SCAN": 4.76, "PBEsol": 4.58, "RPBE": 4.17, "spread": "0.60 eV, or 13% of their mean size"}, "binding energy of form 1 against its parts far apart (2 × Lu vacancy and Si interstitial), in eV, positive if bound": {"r²SCAN": 2.96, "PBEsol": 2.95, "RPBE": 2.67}, "supercell": [[-8.2702, 10.2317, 0.0], [8.2702, 10.2317, 0.0], [8.2702, 0.0, -11.2452]], "perfect crystal, in r²SCAN": {"Si": {"mean Bader charge": -1.46, "mean Bader volume": 24.0}, "Lu": {"mean Bader charge": 1.46, "mean Bader volume": 15.6}}, "forms, with energies over each method's lowest": [{"form": 1, "energy, eV": {"r²SCAN": 0.0, "PBEsol": 0.08, "RPBE": 0.03}, "in r²SCAN": {"parts": [{"part": "Lu vacancy", "neighbours": {"Si": "2 at 2.82, 2 at 2.89, 1 at 2.94, 2 at 3.09", "Lu": "1 at 3.35, 1 at 3.38"}, "neighbours in the perfect cell": {"Si": "4 at 2.86, 1 at 2.87, 2 at 3.05", "Lu": "2 at 3.43"}, "neighbours' mean Bader charges": {"Si": -1.13, "Lu": 1.51}}, {"part": "Lu vacancy", "neighbours": {"Si": "1 at 1.89, 2 at 2.82, 2 at 2.89, 1 at 2.94, 2 at 3.09", "Lu": "1 at 3.34, 1 at 3.38"}, "neighbours in the perfect cell": {"Si": "4 at 2.86, 1 at 2.87, 2 at 3.05", "Lu": "2 at 3.43"}, "neighbours' mean Bader charges": {"Si": -1.06, "Lu": 1.51}}, {"part": "Si interstitial", "neighbours": {"Si": "2 at 2.31", "Lu": "2 at 2.79, 1 at 3.06"}, "Bader charge": -0.63, "Bader volume": 24.5}], "the parts' distances from each other": [3.75, 1.9, 1.89], "structure": {"elements, in order": "Si49Lu46", "positions": [[-2.0676, 9.4936, -0.8914], [-2.0676, 11.0338, -2.8112], [6.2027, 9.4322, -8.4419], [6.2027, 11.0718, -10.2853], [8.282, 14.5615, -8.4161], [8.2652, 16.1612, -10.2955], [8.2819, 4.3298, -8.4518], [8.2389, 5.8935, -10.3431], [2.0515, 9.4085, -4.679], [2.0585, 11.0237, -6.5525], [2.0516, 9.4084, -0.9434], [2.0466, 11.0147, -2.8112], [10.3379, 9.4273, -8.4338], [10.329, 11.0237, -10.3151], [4.0983, 14.5182, -4.7023], [4.1668, 16.1253, -6.5245], [4.0983, 14.5181, -0.9206], [4.1174, 16.0882, -2.8115], [4.1235, 4.3297, -8.4518], [4.1665, 5.8936, -10.343], [2.0674, 9.4274, -8.4338], [2.0765, 11.0237, -10.3151], [4.156, 4.3066, -4.6966], [4.1401, 5.9294, -6.5726], [4.156, 4.3067, -0.9262], [4.1378, 5.9137, -2.8115], [4.1234, 14.5615, -8.416], [4.1402, 16.1611, -10.2954], [6.2027, 9.4476, -4.6859], [6.2027, 11.0681, -6.5487], [6.2027, 9.4476, -0.9366], [6.2027, 11.0499, -2.8112], [6.2028, 19.6639, -8.4256], [14.4729, 11.068, -10.3189], [0.0368, 4.2865, -4.7023], [8.2386, 16.1254, -6.5245], [0.0368, 4.2865, -0.9205], [0.018, 5.8566, -2.8115], [-0.0209, 14.5382, -4.6965], [8.2653, 5.9294, -6.5725], [-0.0209, 14.5383, -0.9262], [-0.0027, 16.1454, -2.8114], [10.354, 9.4085, -4.6791], [10.3468, 11.0237, -6.5525], [-6.1866, 9.4084, -0.9434], [2.0887, 0.7831, -2.8112], [-2.0676, 9.4939, -4.7313], [-2.0676, 11.0718, -6.5823], [-2.0676, 6.8454, -2.8138], [-2.0676, 13.9127, -2.8113], [6.2027, 6.562, -8.4332], [6.2027, 13.9292, -10.2823], [8.2739, 11.6767, -8.4214], [8.2698, 19.0351, -10.3119], [0.0035, 11.6767, -8.4462], [8.2592, 8.7798, -10.3047], [2.1009, 6.544, -4.6881], [2.0497, 13.9005, -6.5608], [2.101, 6.544, -0.9349], [10.3379, 6.5513, -8.4338], [10.3201, 13.9006, -10.3072], [4.1244, 11.6761, -4.6756], [4.1464, 19.0112, -6.5628], [4.1246, 11.6761, -0.947], [-4.0845, 8.7718, -2.8112], [12.4019, 11.6766, -8.4462], [4.1462, 8.7797, -10.3045], [2.0674, 6.5514, -8.4338], [10.3556, 3.6689, -10.3071], [4.1442, 1.4326, -4.6963], [4.1356, 8.8034, -6.5558], [-4.1261, 11.6644, -0.9262], [4.1421, 8.7936, -2.8113], [4.1316, 11.6767, -8.4213], [12.4059, 8.8034, -10.3118], [6.2027, 6.5603, -4.6885], [6.2027, 13.9559, -6.5332], [-2.0676, 16.792, -0.9342], [6.2027, 14.013, -2.8117], [6.2027, 16.7936, -8.4348], [6.2027, 3.7241, -10.3346], [8.281, 11.6762, -4.6755], [-0.0113, 8.7795, -6.5627], [0.0106, 1.4444, -0.947], [-0.0505, 8.7719, -2.8111], [-0.0091, 11.6642, -4.6962], [8.2698, 8.8035, -6.5558], [-0.009, 11.6643, -0.9262], [8.2633, 8.7936, -2.8112], [2.0343, 16.7757, -4.6879], [2.0854, 3.6689, -6.5608], [2.0342, 16.7757, -0.9349], [2.0953, 3.6552, -2.8114], [2.0398, 13.8868, -2.8114], [6.2027, 3.6976, -6.5855]]}}}, {"form": 2, "energy, eV": {"r²SCAN": 0.05, "PBEsol": 0.05, "RPBE": 0.0}, "in r²SCAN": {"parts": ["Lu vacancy", "Si on Lu's site"], "the parts' distances from each other, from an antisite's lattice site": [4.14], "other atoms far off any site, with that distance": [["Si", 0.82]], "its vibrations' entropy over form 1's, with thermal expansion, in k": 1.5, "its share of these defects at 300 °C": 0.27}}, {"form": 3, "energy, eV": {"r²SCAN": 0.06, "PBEsol": 0.0, "RPBE": 0.01}, "in r²SCAN": {"parts": ["Lu vacancy", "Si on Lu's site"], "the parts' distances from each other, from an antisite's lattice site": [4.14], "other atoms far off any site, with that distance": [["Si", 0.86]], "its vibrations' entropy over form 1's, with thermal expansion, in k": 1.7, "its share of these defects at 300 °C": 0.51}}, {"form": 4, "energy, eV": {"r²SCAN": 0.13, "PBEsol": 0.13, "RPBE": 0.07}, "in r²SCAN": {"parts": ["Lu vacancy", "Si on Lu's site"], "the parts' distances from each other, from an antisite's lattice site": [5.52], "other atoms far off any site, with that distance": [["Si", 0.9]]}}, {"form": 5, "energy, eV": {"r²SCAN": 0.14, "PBEsol": 0.1, "RPBE": 0.06}, "in r²SCAN": {"parts": ["Lu vacancy", "Si on Lu's site"], "the parts' distances from each other, from an antisite's lattice site": [3.75], "other atoms far off any site, with that distance": [["Si", 0.8]], "its vibrations' entropy over form 1's, with thermal expansion, in k": 2.1, "its share of these defects at 300 °C": 0.08}}, {"form": 6, "energy, eV": {"r²SCAN": 0.14, "PBEsol": 0.11, "RPBE": 0.08}, "in r²SCAN": {"parts": ["Lu vacancy", "Si on Lu's site"], "the parts' distances from each other, from an antisite's lattice site": [3.75], "other atoms far off any site, with that distance": [["Si", 0.77]], "its vibrations' entropy over form 1's, with thermal expansion, in k": 0.5, "its share of these defects at 300 °C": 0.03}}, {"form": 7, "energy, eV": {"r²SCAN": 0.17, "PBEsol": 0.11, "RPBE": 0.1}, "in r²SCAN": {"parts": ["Lu vacancy", "Si on Lu's site"], "the parts' distances from each other, from an antisite's lattice site": [3.58], "other atoms far off any site, with that distance": [["Si", 0.93]]}}, {"form": 8, "energy, eV": {"r²SCAN": 0.23, "PBEsol": 0.23, "RPBE": 0.22}, "in r²SCAN": {"parts": ["Lu vacancy", "Lu vacancy", {"part": "Si interstitial", "neighbours": {"Si": "2 at 2.40", "Lu": "2 at 3.07"}}], "the parts' distances from each other": [3.58, 1.81, 1.77]}}, {"form": 9, "energy, eV": {"r²SCAN": 0.23, "PBEsol": 0.18, "RPBE": 0.18}, "in r²SCAN": {"parts": ["Lu vacancy", "Si on Lu's site"], "the parts' distances from each other, from an antisite's lattice site": [3.58], "other atoms far off any site, with that distance": [["Si", 1.11]]}}, {"form": 10, "energy, eV": {"r²SCAN": 0.29, "PBEsol": 0.21, "RPBE": 0.19}, "in r²SCAN": {"parts": ["Lu vacancy", "Si on Lu's site"], "the parts' distances from each other, from an antisite's lattice site": [3.58], "other atoms far off any site, with that distance": [["Si", 0.73]]}}, {"form": 11, "energy, eV": {"r²SCAN": 0.45, "PBEsol": 0.33, "RPBE": 0.34}, "in r²SCAN": {"parts": ["Lu vacancy", "Si on Lu's site"], "the parts' distances from each other, from an antisite's lattice site": [3.43], "other atoms far off any site, with that distance": [["Si", 0.83]]}}, {"form": 12, "energy, eV": {"r²SCAN": 0.52, "PBEsol": 0.43, "RPBE": 0.39}, "in r²SCAN": {"parts": ["Lu vacancy", "Si on Lu's site"], "the parts' distances from each other, from an antisite's lattice site": [3.43], "other atoms far off any site, with that distance": [["Si", 0.73]]}}, {"form": 13, "energy, eV": {"r²SCAN": 0.56, "PBEsol": 0.4, "RPBE": 0.4}, "in r²SCAN": {"parts": ["Lu vacancy", "Si on Lu's site"], "the parts' distances from each other, from an antisite's lattice site": [3.43], "other atoms far off any site, with that distance": [["Si", 0.78]]}}], "hops, with energies likewise": [{"hop": 1, "from form": 5, "to form": 1, "moves": ["Si goes 2.28 Å, from Lu's site to off the sites"], "saddle, eV": {"r²SCAN": 0.26, "PBEsol": 0.17, "RPBE": 0.16}}, {"hop": 2, "from form": 9, "to form": 8, "moves": ["Si goes 0.97 Å"], "saddle, eV": {"r²SCAN": 0.24, "PBEsol": 0.21, "RPBE": 0.21}}, {"hop": 3, "from form": 6, "to form": 5, "moves": ["Si goes 1.22 Å along about ⟨211⟩"], "saddle, eV": {"r²SCAN": 0.29, "PBEsol": 0.15, "RPBE": 0.15}}, {"hop": 4, "from form": 7, "to form": 8, "moves": ["Si goes 2.04 Å"], "saddle, eV": {"r²SCAN": 0.31, "PBEsol": 0.23, "RPBE": 0.19}, "note": "To within 0.15 Å, its saddle is also that of hops 5 and 6, and they share its rate in the diffusion."}, {"hop": 5, "from form": 7, "to form": 9, "moves": ["Si goes 1.6 Å"], "saddle, eV": {"r²SCAN": 0.31, "PBEsol": 0.23, "RPBE": 0.19}, "note": "To within 0.15 Å, its saddle is also that of hops 4 and 6, and they share its rate in the diffusion."}, {"hop": 6, "from form": 9, "to form": 7, "moves": ["Si goes 2.8 Å"], "saddle, eV": {"r²SCAN": 0.31, "PBEsol": 0.23, "RPBE": 0.19}, "note": "To within 0.15 Å, its saddle is also that of hops 4 and 5, and they share its rate in the diffusion."}, {"hop": 7, "from form": 10, "to form": 7, "moves": ["Si goes 1.22 Å, from Lu's site to off the sites"], "saddle, eV": {"r²SCAN": 0.35, "PBEsol": 0.22, "RPBE": 0.21}}, {"hop": 8, "from form": 11, "to form": 12, "moves": ["Si goes 1.15 Å"], "saddle, eV": {"r²SCAN": 0.61, "PBEsol": 0.43, "RPBE": 0.43}}, {"hop": 9, "from form": 13, "to form": 12, "moves": ["Si goes 0.98 Å"], "saddle, eV": {"r²SCAN": 0.58, "PBEsol": 0.41, "RPBE": 0.41}}, {"hop": 10, "from form": 13, "to form": 13, "moves": ["Si goes 1.87 Å, from Lu's site to Lu's site"], "saddle, eV": {"r²SCAN": 0.82, "PBEsol": 0.69, "RPBE": 0.72}}, {"hop": 11, "from form": 6, "to form": 6, "moves": ["Si goes 2.35 Å, from Si's site to Lu's site", "Si goes 2.35 Å, from Lu's site to Si's site"], "saddle, eV": {"r²SCAN": 1.15, "PBEsol": 1.13, "RPBE": 1.04}}, {"hop": 12, "from form": 5, "to form": 7, "moves": ["Lu goes 3.47 Å along about ⟨21-2⟩, from Lu's site to Lu's site"], "saddle, eV": {"r²SCAN": 1.72, "PBEsol": 1.7, "RPBE": 1.5}, "r²SCAN Vineyard prefactor from form 1, THz": 28.0}, {"hop": 13, "from form": 5, "to form": 11, "moves": ["Lu goes 3.28 Å along about ⟨012⟩, from Lu's site to Lu's site"], "saddle, eV": {"r²SCAN": 2.03, "PBEsol": 1.99, "RPBE": 1.81}, "r²SCAN Vineyard prefactor from form 1, THz": 20.0}], "directions": {"along a": {"the hops in one period of r²SCAN's route, each in some orientation and sense": [12, 4, 4, 12, 12, 4, 4, 12], "limiting hop": {"r²SCAN": 12, "PBEsol": 12, "RPBE": 12}, "migration barrier, eV": {"r²SCAN": 1.72, "PBEsol": 1.7, "RPBE": 1.5, "spread": "0.21 eV, or 13% of their mean size"}, "form 1 isn't on this route, whose barrier from its own lowest form is, in eV": {"r²SCAN": 1.58, "PBEsol": 1.6, "RPBE": 1.44}, "each method's limiting saddle over the plain Si antisite with a vacancy, eV": {"r²SCAN": 1.67, "PBEsol": 1.65, "RPBE": 1.5}, "activation energy, with its formation, eV": {"r²SCAN": 6.48, "PBEsol": 6.28, "RPBE": 5.67, "spread": "0.81 eV, or 13% of their mean size"}, "r²SCAN migration volume": 4.0, "rates": {"r²SCAN unstable mode, i THz": 1.5, "r²SCAN Vineyard prefactor from form 1, in the fixed cell, THz": 28.0, "prefactor with thermal expansion, as used, THz": 69.0, "prefactor in a method with another limiting hop or lowest form, from r²SCAN's vibrations of those, with thermal expansion, as used, THz": {"PBEsol": 13.0, "RPBE": 15.0}, "log10 of the passages over one such saddle each way, per second, over the number of defects in the lowest form": {"100 °C": {"r²SCAN": -9.4, "PBEsol": -9.8, "RPBE": -7.1, "spread": 2.7}, "300 °C": {"r²SCAN": -1.3, "PBEsol": -1.8, "RPBE": 0.0, "spread": 1.8}, "400 °C": {"r²SCAN": 1.0, "PBEsol": 0.4, "RPBE": 1.9, "spread": 1.5}}}, "log10 of the defect's own diffusion coefficient at 300 °C, in cm²/s": {"r²SCAN": -17.7, "PBEsol": -17.9, "RPBE": -16.3}, "limiting saddle, in r²SCAN": {"moving atoms": [{"element": "Lu", "off the straight line": 0.65, "neighbours": {"Si": "1 at 2.59, 1 at 2.74, 1 at 2.88, 1 at 2.98, 1 at 3.22", "Lu": "1 at 3.12"}, "Bader charge": 1.51, "Bader volume": 18.1}], "structure": {"elements, in order": "Si49Lu46", "positions": [[-2.0623, 9.4714, -0.8336], [-2.068, 11.0545, -2.8148], [6.1445, 9.6115, -8.4034], [6.159, 11.1088, -10.2812], [8.2588, 14.5429, -8.4172], [8.2714, 16.1522, -10.3023], [8.3383, 4.2623, -8.4245], [8.5338, 5.5857, -10.3692], [2.0566, 9.4257, -4.6582], [2.0645, 11.0322, -6.5368], [2.0222, 9.4533, -0.8969], [2.0643, 11.0287, -2.7842], [10.2834, 9.4446, -8.47], [10.3498, 11.0323, -10.3016], [4.1426, 14.567, -4.6584], [4.1465, 16.173, -6.5415], [4.1094, 14.5373, -0.9149], [4.1873, 16.1717, -2.7317], [4.1239, 4.3321, -8.4407], [4.2211, 5.897, -10.2983], [2.0583, 9.4223, -8.4157], [2.0563, 11.0082, -10.3111], [4.148, 4.3256, -4.7143], [4.1615, 5.911, -6.5884], [4.1664, 4.3241, -0.947], [4.1456, 5.9256, -2.8265], [4.1576, 14.5748, -8.4146], [4.1626, 16.1721, -10.3105], [6.1891, 9.4314, -4.7003], [6.1793, 11.0885, -6.5173], [6.2062, 9.4444, -0.9389], [6.2025, 11.0533, -2.807], [6.2103, 19.6786, -8.4266], [14.4942, 11.0591, -10.3068], [0.0145, 4.3281, -4.6706], [8.2659, 16.1594, -6.5403], [0.0926, 4.1821, -1.0005], [-0.0313, 5.893, -2.7418], [0.0093, 14.553, -4.7031], [8.2435, 5.9469, -6.6458], [-0.0116, 14.5345, -0.9337], [0.0063, 16.147, -2.8197], [10.3387, 9.4275, -4.702], [10.3452, 11.0261, -6.5757], [-6.2171, 9.4105, -0.9656], [2.0766, 0.7928, -2.8292], [-2.0644, 9.4787, -4.6982], [-2.0598, 11.0684, -6.5655], [-2.1132, 7.0917, -1.4409], [-2.0562, 13.9071, -2.8179], [6.2039, 13.9373, -10.301], [8.2584, 11.6422, -8.4484], [8.2681, 19.0268, -10.3047], [0.0157, 11.6648, -8.4215], [6.6824, 7.2865, -9.7562], [2.0503, 6.5556, -4.6614], [2.0943, 13.9191, -6.5368], [2.118, 6.5702, -0.9427], [2.0585, 13.9047, -2.7937], [10.3704, 6.5691, -8.4519], [10.3226, 13.9027, -10.2933], [4.1219, 11.6897, -4.6545], [4.1364, 19.0458, -6.5758], [4.1412, 11.692, -0.9213], [-4.114, 8.8085, -2.8085], [12.4179, 11.7036, -8.4453], [4.0397, 8.8375, -10.3396], [2.0532, 6.5523, -8.4393], [10.4464, 3.6027, -10.3083], [4.1409, 1.4529, -4.7004], [4.1272, 8.7918, -6.5581], [-4.1378, 11.6658, -0.9405], [4.1344, 8.8046, -2.7917], [4.1057, 11.7006, -8.4206], [12.4438, 8.814, -10.3026], [6.2132, 6.5597, -4.6936], [6.2023, 13.931, -6.5309], [-2.0516, 16.7925, -0.9439], [6.203, 13.9409, -2.7827], [6.2148, 16.8022, -8.4278], [6.2455, 3.7577, -10.3403], [8.277, 11.6828, -4.6735], [-0.0022, 8.8014, -6.549], [0.0179, 1.4081, -0.9583], [-0.0474, 8.784, -2.769], [0.0036, 11.6902, -4.6878], [8.245, 8.8064, -6.5694], [-0.0174, 11.6156, -0.8934], [8.2601, 8.7944, -2.83], [2.0886, 16.7929, -4.6635], [2.0613, 3.675, -6.5652], [2.0409, 16.7758, -0.9248], [2.1261, 3.6542, -2.8413], [6.2114, 16.8095, -4.6361], [6.2169, 3.748, -6.612]]}}}, "along b": {"the hops in one period of r²SCAN's route, each in some orientation and sense": [13, 8, 9, 10, 9, 8, 13, 12, 4, 4, 12], "limiting hop": {"r²SCAN": 13, "PBEsol": 13, "RPBE": 13}, "migration barrier, eV": {"r²SCAN": 2.03, "PBEsol": 1.99, "RPBE": 1.81, "spread": "0.22 eV, or 11% of their mean size"}, "form 1 isn't on this route, whose barrier from its own lowest form is, in eV": {"r²SCAN": 1.89, "PBEsol": 1.9, "RPBE": 1.75}, "each method's limiting saddle over the plain Si antisite with a vacancy, eV": {"r²SCAN": 1.98, "PBEsol": 1.95, "RPBE": 1.81}, "activation energy, with its formation, eV": {"r²SCAN": 6.79, "PBEsol": 6.57, "RPBE": 5.97, "spread": "0.81 eV, or 13% of their mean size"}, "r²SCAN migration volume": 5.6, "rates": {"r²SCAN unstable mode, i THz": 2.1, "r²SCAN Vineyard prefactor from form 1, in the fixed cell, THz": 20.0, "prefactor with thermal expansion, as used, THz": 73.0, "prefactor in a method with another limiting hop or lowest form, from r²SCAN's vibrations of those, with thermal expansion, as used, THz": {"PBEsol": 13.0, "RPBE": 16.0}, "log10 of the passages over one such saddle each way, per second, over the number of defects in the lowest form": {"100 °C": {"r²SCAN": -13.5, "PBEsol": -13.8, "RPBE": -11.2, "spread": 2.6}, "300 °C": {"r²SCAN": -4.0, "PBEsol": -4.4, "RPBE": -2.7, "spread": 1.7}, "400 °C": {"r²SCAN": -1.3, "PBEsol": -1.8, "RPBE": -0.3, "spread": 1.5}}}, "log10 of the defect's own diffusion coefficient at 300 °C, in cm²/s": {"r²SCAN": -20.0, "PBEsol": -20.0, "RPBE": -18.5}, "limiting saddle, in r²SCAN": {"moving atoms": [{"element": "Lu", "off the straight line": 0.54, "neighbours": {"Si": "2 at 2.61, 2 at 2.87, 1 at 3.07"}, "Bader charge": 1.58, "Bader volume": 17.3}], "structure": {"elements, in order": "Si49Lu46", "positions": [[-2.0675, 9.6124, -0.951], [-2.0675, 11.0728, -2.86], [6.2028, 9.3802, -8.4762], [6.2028, 11.0418, -10.2781], [8.2117, 14.518, -8.3877], [8.1887, 16.1448, -10.2974], [8.3776, 4.3066, -8.4572], [8.7304, 5.8735, -10.3118], [2.0667, 9.4113, -4.6809], [2.0761, 11.0045, -6.5704], [2.0665, 9.4248, -0.9427], [2.0722, 11.0317, -2.8086], [10.3271, 9.4043, -8.4486], [10.3224, 11.0, -10.3114], [4.1478, 14.532, -4.6031], [4.187, 16.1361, -6.476], [4.1104, 14.584, -0.8301], [4.1223, 16.1273, -2.7085], [4.0279, 4.3066, -8.4573], [3.6751, 5.8736, -10.3119], [2.0784, 9.4043, -8.4486], [2.0831, 10.9999, -10.3114], [4.1273, 4.3073, -4.7332], [4.1092, 5.882, -6.6052], [4.1909, 4.3115, -0.9625], [4.1747, 5.9141, -2.8674], [4.1938, 14.5181, -8.3877], [4.2168, 16.1448, -10.2974], [6.2027, 9.4013, -4.7115], [6.2027, 11.0007, -6.5565], [6.2027, 9.4469, -0.9418], [6.2027, 11.088, -2.7745], [6.2027, 19.6616, -8.4272], [14.473, 10.9892, -10.3048], [-0.0126, 4.3003, -4.6031], [8.2185, 16.1361, -6.476], [0.0247, 4.3523, -0.83], [0.013, 5.8956, -2.7086], [0.008, 14.5389, -4.7332], [8.2962, 5.882, -6.6052], [-0.0557, 14.5432, -0.9625], [-0.0395, 16.1458, -2.8674], [10.3389, 9.4113, -4.6809], [10.3293, 11.0045, -6.5704], [-6.2015, 9.4247, -0.9427], [2.063, 0.8001, -2.8085], [-2.0675, 9.4486, -4.6864], [-2.0675, 11.0825, -6.5965], [-2.0672, 7.2656, -1.0985], [-2.0675, 13.9105, -2.8698], [6.2027, 13.8976, -10.3015], [8.2525, 11.6298, -8.4286], [8.2484, 19.0219, -10.3094], [0.0179, 11.6763, -8.4478], [8.2271, 8.7002, -10.3821], [2.0442, 6.5422, -4.6517], [2.1132, 13.8867, -6.5418], [2.2288, 6.5678, -0.9903], [2.0346, 13.8975, -2.7957], [10.4843, 6.554, -8.3734], [10.1808, 13.8626, -10.2986], [4.1428, 11.6532, -4.6753], [4.1471, 19.0277, -6.5474], [4.1258, 11.7011, -0.9131], [-4.1017, 8.7862, -2.7785], [12.3875, 11.6763, -8.4478], [4.1785, 8.7002, -10.3821], [1.9212, 6.554, -8.3734], [10.495, 3.6309, -10.2985], [4.1237, 1.4378, -4.7151], [4.1343, 8.7584, -6.5671], [-4.1316, 11.6768, -0.9471], [4.1537, 8.8082, -2.8219], [4.153, 11.6298, -8.4286], [12.4274, 8.7902, -10.3094], [6.2027, 6.5484, -4.7402], [6.2027, 13.8805, -6.4829], [-2.0675, 16.7925, -0.9749], [6.2027, 13.9975, -2.6559], [6.2027, 16.7813, -8.3813], [6.2028, 5.724, -9.6891], [8.2627, 11.6532, -4.6753], [-0.0119, 8.796, -6.5474], [0.0095, 1.4694, -0.9131], [-0.0332, 8.7862, -2.7785], [0.0115, 11.6695, -4.7151], [8.2712, 8.7584, -6.5671], [-0.0034, 11.6768, -0.9471], [8.2517, 8.8082, -2.8219], [2.091, 16.7739, -4.6517], [2.022, 3.655, -6.5418], [1.9063, 16.7994, -0.9903], [2.1006, 3.6658, -2.7957], [6.2027, 16.8017, -4.5664], [6.2027, 3.7399, -6.6517]]}}}, "along c": {"the hops in one period of r²SCAN's route, each in some orientation and sense": [12, 4, 4, 12, 1, 1, 12, 4, 4, 12, 1, 1], "limiting hop": {"r²SCAN": 12, "PBEsol": 12, "RPBE": 12}, "energies and rates": "the same as along a", "log10 of the defect's own diffusion coefficient at 300 °C, in cm²/s": {"r²SCAN": -17.8, "PBEsol": -18.0, "RPBE": -16.4}}}, "for reference, copper's vacancy, calculated alike": {"migration barrier, eV": {"r²SCAN": 0.81, "PBEsol": 0.82, "RPBE": 0.69}, "activation energy, with its formation, eV": {"r²SCAN": 1.96, "PBEsol": 2.07, "RPBE": 1.68}}, "doubts": ["Some of these results are doubtful; see the notes after them."], "notes_on_the_results": {"doubts": ["The potential's search left paths untried or unsettled that might be lower."]}, "run_times": ["r²SCAN relaxation of the crystal, and its stresses in each functional, in our DFT code (4 atoms): 109 s on 16 vCPUs (AMD EPYC).", "r²SCAN relaxation in our DFT code (96 atoms): 16 s on 16 vCPUs (AMD EPYC).", "r²SCAN single point, with a search for lower electronic states, in our DFT code (96 atoms): 288 s on 16 vCPUs (AMD EPYC).", "PBEsol single point, with a search for lower electronic states, in our DFT code (96 atoms): 159 s on 16 vCPUs (AMD EPYC).", "RPBE single point, with a search for lower electronic states, in our DFT code (96 atoms): 183 s on 16 vCPUs (AMD EPYC).", "r²SCAN vibrations in our DFT code, 5 runs (95 to 96 atoms): 13 to 668 s each on one H200.", "search for forms and paths on a learned potential (95 atoms): 5,798 s on 16 vCPUs (AMD EPYC).", "r²SCAN single points on proposed structures in our DFT code, 7 runs (95 atoms): 7 to 19 s each on one H200.", "r²SCAN relaxation in our DFT code, 25 runs (95 atoms): 8 to 15 s each on one H200.", "r²SCAN climbing-image elastic band in our DFT code, 27 runs (95 atoms): 20 to 59 s each on one H200.", "r²SCAN single point, with a search for lower electronic states, in our DFT code, 26 runs (95 atoms): 15 to 29 s each on one H200.", "PBEsol single point, with a search for lower electronic states, in our DFT code, 26 runs (95 atoms): 11 to 22 s each on one H200.", "RPBE single point, with a search for lower electronic states, in our DFT code, 26 runs (95 atoms): 12 to 24 s each on one H200."]}